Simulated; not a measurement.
{"series": "Wet etching by water, helped by ethylenediamine, with 3 further water molecules: Si(OH)₃ bound to a bridging C", "what_changes": "the group that leaves", "about": "These values are gathered from the members' own records, and the series may have further members that aren't given here. A pair of members is compared in the methods that have both. The methods disagree on it if two put it in opposite orders, each by more than any stated margin, and it's otherwise too close to tell if one is within that margin. Signs are counted likewise. A percentage is null where the mean size is within the margin. Agreement between methods doesn't show that they're right.", "quantities": [{"quantity": "the free-energy barrier at 25 °C, in kJ/mol, as the largest rise from the separate reactants, their complex or an intermediate", "methods_and_checks": ["Each cluster is a free molecule, whose name gives the bond that breaks after a dash, or as atoms 1 and 2 of its SMILES, and one step's rate isn't a film's etch rate. The functionals' values are def2-TZVPD single points by PySCF 2.15.1, in SMD water unless another continuum is named, on B3LYP-D4's structures, which a learned potential proposed, and with B3LYP-D4's vibrations. Any CCSD(T) is Psi4 1.11's DLPNO, with MP2's correction to the basis limit and ωB97M-V's solvation. The separate reactants are the cluster alone, and the etchant with its waters, each at 1 mol/L but for water, which is pure. Every method's barrier is along the path whose top is the lowest found by ωB97M-V, though it may start from a minimum beside that path, and every method's highest free energy is on that same path, which needn't be the lowest by the other methods. These calculations missed their check against measurements. ωB97M-V's barriers are 13 kJ/mol (17%) off on average for molecules in water, and order 49 of 53 clearly different pairs rightly, but its differences are about as far off as the measured ones are large. Against films' etch rates it's 27 kJ/mol (30%) off for Si, Ge and their compounds, and 44 (54%) too low for metals' oxides. It orders only 24 of 35 clear pairs of films rightly, and wrongly makes nitride faster than silica in dilute HF, and Ge slower than Si in H₂O₂.", "Water's own path also runs in such a bath, so a barrier above water's doesn't mean that this etchant slows the step."], "members": [{"member": "Si(OH)₃–CH₃", "note": "Associative.", "ωB97M-V": 153.5, "PBE0-D3(BJ)": 151.0, "r²SCAN-D4": 145.3, "LC-ωPBE-D3(BJ)": 165.8, "ωB97M-V in C-PCM": 150.0}, {"member": "Si(OH)₃–CH₂SiH₃", "note": "Associative.", "ωB97M-V": 117.8, "PBE0-D3(BJ)": 116.3, "r²SCAN-D4": 110.6, "LC-ωPBE-D3(BJ)": 129.1, "ωB97M-V in C-PCM": 114.8}], "agreement": {"margin": 4.0, "all methods": {"on_each_member's_sign": {"agree": 2, "disagree": 0}, "on_each_pair's_order": {"agree": 1, "disagree": 0}}, "PBE0-D3(BJ) against ωB97M-V": {"on_each_member's_sign": {"agree": 2, "disagree": 0}, "on_each_pair's_order": {"agree": 1, "disagree": 0}, "mean_difference": -2.0, "mean_absolute_difference_as_percent_of_the_mean_size": 1.5, "mean_absolute_difference_in_changes_between_members_as_percent_of_their_mean_size": 2.8}, "r²SCAN-D4 against ωB97M-V": {"on_each_member's_sign": {"agree": 2, "disagree": 0}, "on_each_pair's_order": {"agree": 1, "disagree": 0}, "mean_difference": -7.7, "mean_absolute_difference_as_percent_of_the_mean_size": 5.7, "mean_absolute_difference_in_changes_between_members_as_percent_of_their_mean_size": 2.8}, "LC-ωPBE-D3(BJ) against ωB97M-V": {"on_each_member's_sign": {"agree": 2, "disagree": 0}, "on_each_pair's_order": {"agree": 1, "disagree": 0}, "mean_difference": 11.8, "mean_absolute_difference_as_percent_of_the_mean_size": 8.7, "mean_absolute_difference_in_changes_between_members_as_percent_of_their_mean_size": 2.8}, "ωB97M-V in C-PCM against ωB97M-V": {"on_each_member's_sign": {"agree": 2, "disagree": 0}, "on_each_pair's_order": {"agree": 1, "disagree": 0}, "mean_difference": -3.25, "mean_absolute_difference_as_percent_of_the_mean_size": 2.4, "mean_absolute_difference_in_changes_between_members_as_percent_of_their_mean_size": 1.4}}}, {"quantity": "the path's highest free energy above the separate reactants at 25 °C, in kJ/mol", "methods_and_checks": ["Each cluster is a free molecule, whose name gives the bond that breaks after a dash, or as atoms 1 and 2 of its SMILES, and one step's rate isn't a film's etch rate. The functionals' values are def2-TZVPD single points by PySCF 2.15.1, in SMD water unless another continuum is named, on B3LYP-D4's structures, which a learned potential proposed, and with B3LYP-D4's vibrations. Any CCSD(T) is Psi4 1.11's DLPNO, with MP2's correction to the basis limit and ωB97M-V's solvation. The separate reactants are the cluster alone, and the etchant with its waters, each at 1 mol/L but for water, which is pure. Every method's barrier is along the path whose top is the lowest found by ωB97M-V, though it may start from a minimum beside that path, and every method's highest free energy is on that same path, which needn't be the lowest by the other methods. These calculations missed their check against measurements. ωB97M-V's barriers are 13 kJ/mol (17%) off on average for molecules in water, and order 49 of 53 clearly different pairs rightly, but its differences are about as far off as the measured ones are large. Against films' etch rates it's 27 kJ/mol (30%) off for Si, Ge and their compounds, and 44 (54%) too low for metals' oxides. It orders only 24 of 35 clear pairs of films rightly, and wrongly makes nitride faster than silica in dilute HF, and Ge slower than Si in H₂O₂.", "Water's own path also runs in such a bath, so a barrier above water's doesn't mean that this etchant slows the step."], "members": [{"member": "Si(OH)₃–CH₃", "ωB97M-V": 153.5, "PBE0-D3(BJ)": 151.0, "r²SCAN-D4": 145.3, "LC-ωPBE-D3(BJ)": 165.8, "ωB97M-V in C-PCM": 150.0}, {"member": "Si(OH)₃–CH₂SiH₃", "ωB97M-V": 117.8, "PBE0-D3(BJ)": 114.9, "r²SCAN-D4": 107.3, "LC-ωPBE-D3(BJ)": 129.1, "ωB97M-V in C-PCM": 114.8}], "agreement": {"margin": 4.0, "all methods": {"on_each_member's_sign": {"agree": 2, "disagree": 0}, "on_each_pair's_order": {"agree": 1, "disagree": 0}}, "PBE0-D3(BJ) against ωB97M-V": {"on_each_member's_sign": {"agree": 2, "disagree": 0}, "on_each_pair's_order": {"agree": 1, "disagree": 0}, "mean_difference": -2.7, "mean_absolute_difference_as_percent_of_the_mean_size": 2.0, "mean_absolute_difference_in_changes_between_members_as_percent_of_their_mean_size": 1.1}, "r²SCAN-D4 against ωB97M-V": {"on_each_member's_sign": {"agree": 2, "disagree": 0}, "on_each_pair's_order": {"agree": 1, "disagree": 0}, "mean_difference": -9.35, "mean_absolute_difference_as_percent_of_the_mean_size": 6.9, "mean_absolute_difference_in_changes_between_members_as_percent_of_their_mean_size": 6.4}, "LC-ωPBE-D3(BJ) against ωB97M-V": {"on_each_member's_sign": {"agree": 2, "disagree": 0}, "on_each_pair's_order": {"agree": 1, "disagree": 0}, "mean_difference": 11.8, "mean_absolute_difference_as_percent_of_the_mean_size": 8.7, "mean_absolute_difference_in_changes_between_members_as_percent_of_their_mean_size": 2.8}, "ωB97M-V in C-PCM against ωB97M-V": {"on_each_member's_sign": {"agree": 2, "disagree": 0}, "on_each_pair's_order": {"agree": 1, "disagree": 0}, "mean_difference": -3.25, "mean_absolute_difference_as_percent_of_the_mean_size": 2.4, "mean_absolute_difference_in_changes_between_members_as_percent_of_their_mean_size": 1.4}}}]}